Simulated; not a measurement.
{"formula": "CsIn(CO3)2", "space_group": "R-3", "property": "orbital make-up of the electronic states", "method": {"name": "r²SCAN, with Löwdin's projections of the states", "program": "our DFT code", "known_error": "In our tests on 61 crystals, our DFT code and VASP agreed within 0.05 eV on a centre and 1 point on a share nine times in ten, but another choice of orbitals often changes a share by 10 to 60% of itself, and typically moves a centre by 0.1 eV, or by 0.3 for an early metal's d and 0.7 for a metal's p."}, "notes": ["Our DFT code projects the states on free atoms' orbitals, made orthogonal by Löwdin's method, and our own script averages over energy, so counts and shares are approximate.", "A shell's centre is the mean energy of the middle 80% of its filled states, over all its element's atoms, and its marks are the means around their 10% and 90% points. Its count includes its share of the bonds, so a formally empty shell has one too.", "What a shell has below the lowest energy that is counted, as in the 2s bands of N, O and F, is left out, so its count can be short.", "Energies are from the valence-band top, and states are counted down to −12 eV, or −17 for Cs 5p and In 5s. A shell may have gaps between its marks, so its centre is a mean and needn't be a level. Weight in a distant band can pull a mark far out, and the centre too.", "The shares of the highest filled and the lowest empty state are means over any states that are degenerate with them. Those within 0.3 eV can differ, since a flatter band nearby can outweigh that state.", "The rest of the states lies in shells that aren't named, such as most elements' outer s, or in no orbital, as between the atoms. Most metals' empty p shells aren't projected on, so their neighbours' counts and shares take in part of that weight.", "The empty d shell of Cs isn't projected on, so the other atoms' shares take in part of that weight.", "These states are calculated without spin–orbit coupling, which would split Cs 5p and In 5p.", "The remaining notes are on the crystal's structure and ground state.", "The gap in r²SCAN is typically 20 to 30% too narrow, by our tests."], "values": {"filled_shells": {"Cs 5p": {"electrons_per_atom": 6.0, "centre_eV": -6.24, "lower_mark_eV": -6.8, "upper_mark_eV": -5.1}, "In 5s": {"electrons_per_atom": 0.5, "centre_eV": -6.77, "lower_mark_eV": -9.2, "upper_mark_eV": -2.2}, "In 5p": {"electrons_per_atom": 0.8, "centre_eV": -5.63, "lower_mark_eV": -8.4, "upper_mark_eV": -1.9}, "C 2p": {"electrons_per_atom": 1.4, "centre_eV": -5.91, "lower_mark_eV": -7.0, "upper_mark_eV": -4.8}, "O 2p": {"electrons_per_atom": 4.8, "centre_eV": -3.05, "lower_mark_eV": -7.3, "upper_mark_eV": -0.5}}, "shares_within_0.3_eV_of_the_valence_band_top_percent": {"O 2p": 97, "the rest": 2}, "shares_within_0.3_eV_of_the_conduction_band_bottom_percent": {"In 5s": 40, "C 2p": 17, "O 2p": 17, "In 5p": 1, "the rest": 25}, "shares_of_the_highest_filled_state_percent": {"O 2p": 98, "the rest": 2}, "shares_of_the_lowest_empty_state_percent": {"In 5s": 37, "O 2p": 15, "C 2p": 13, "the rest": 36}}, "structure": {"cell": {"a": 4.999, "c": 21.054}, "sites": [["Cs", "3a", 0, 0, 0], ["In", "3b", 0, 0, 0.5], ["C", "6c", 0, 0, 0.2234], ["O", "18f", 0.0391, 0.2744, 0.2253]], "relaxed_in": "r²SCAN", "starting_structure": "a guess, made by putting other elements into another crystal's structure, and relaxing or resizing it with learned potentials"}, "ground_state": {"method": "r²SCAN", "program": "our DFT code", "energy_above_hull_meV_per_atom": 0, "magnetic_order": "none"}, "notes_on_the_results": {"notes": ["The highest energy at which Cs 5p holds most of the states is −6.39 eV, with no empty range between that and the next filled states."]}, "run_times": {"this_property": ["Our DFT code, r²SCAN single point with density of states (10 atoms, 6×6×6 k-mesh, 13×13×13 k-mesh for the density of states): 25 s on 16 vCPUs (Intel Xeon)."]}}